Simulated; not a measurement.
{"material": "Pm-3m YPd₃(100) on Pnma Mg₂SiO₄(101)", "family": "metals on semiconductors and insulators", "design": {"substrate": "Mg2SiO4", "film": "YPd3", "fit": 1}, "method": "One abrupt interface between two stoichiometric slabs in vacuum, at 0 K, with the film strained to the substrate. Indices are on the axes of each space group's standard setting. Each crystal was relaxed beforehand in r²SCAN+rVV10 in VASP. The learned potential PET-MAD ranked its faces and endings, and with D3 chose the arrangement, and but for magnetic metals and some other magnets set the film's thinning and inner displacements and each slab's far face, which DFT holds as they are. r²SCAN+rVV10 in our DFT code (PAW, 480 eV, dipole correction) relaxed up to 6 Å on each side of the interface, and the same atoms of each slab alone, for up to three pairs of endings. The values are those of the pair with the highest work of separation less the cost of its two cuts, which is the potential's less what the bare slabs gain in DFT. Band edges are those of the unstrained bulk crystals in HSE06, plus any spin–orbit shift from r²SCAN in VASP, lined up by the atoms' potentials in each slab's middle, and followed to the interface along any field there.", "check_against_measurements": {"summary": "The barriers were compared with published measurements on 249 pairs, whatever face was measured and with a pair's two barriers related by its measured gap, and were 0.45 eV off for electrons and 0.53 for holes (root mean square), with the largest misses on wide gaps. Their differences between two substrates under one metal beat predicting none, though for electrons only narrowly without the gaps of over 5 eV, but those between two metals on one substrate didn't: they were 0.44 eV off against 0.38, though 70% of those measured at 0.2 eV or more had the right sign. The works were compared with those of 62 pairs, mostly from liquid drops on ceramics or glass and then raised by 28% (the median by which the solid metals' calculated surface energies exceed their liquids' measured surface tensions), and were 0.76 J/m² too high on average, most of all on nitrides, SiC and diamond, and their differences were worse than predicting none (1.04 against 0.54 J/m²). The dipole is unchecked. Where two metals' barriers were calculated to differ by 0.65 eV or more, the measured difference was typically a third of that, so a ranking of metals is the calculation's, and may not hold in real contacts. The 25 electron barriers that were calculated at 0.6 eV or less, with 1.5 eV or more for holes, were 0.5 eV too low on average. About a fifth of the library was added after this comparison: most of its magnets, ordered alloys and semimetals, every crystal of over 24 atoms, and those with Pr, Nd or a noble gas. Eleven electron barriers with those metals, seven of them Cr's, were then 0.77 eV off, or 0.43 without Cr on BN, which was 2.2 eV too low. Three more were stopped unfinished.", "properties": {"electron barrier": {"bar": "missed, with an error in a change of substrate of 0.63 eV, against a bar of 0.40 and 1.31 for predicting no change", "least_change_taken_as_resolved": "0.65 eV"}, "hole barrier": {"bar": "missed, with an error in a change of substrate of 0.80 eV, against a bar of 0.40 and 1.71 for predicting no change", "least_change_taken_as_resolved": "0.8 eV"}}, "failed": {"a barrier's change between two metals on one substrate": "an error of 0.44 eV, against a bar of 0.40 and 0.38 for predicting no change", "work of separation": "an error in a change of 1.04 J/m², against a bar of 0.45 and 0.54 for predicting no change"}}, "known_limit": "Against measurements of liquid metals on crystals with a gap, this method's works of separation did worse than predicting no change. They are those of ideal, clean faces, and can be many times the measured ones, above all on diamond, SiC and nitrides.", "warnings": ["Only those faces of Mg₂SiO₄ that have small cells were tried, so it may have one of lower energy.", "Nothing tests how far the two crystals would react in time, or whether this interface could be grown. Other faces, endings or oxygen contents can give very different values."], "caution": "Some of these results are doubtful; see the notes after them.", "substrate": {"formula": "Mg2SiO4", "space_group": "Pnma", "lattice_lengths_A": [10.116, 5.941, 4.739], "face": "(101)", "cells_in_the_ending": 1, "outer_planes_before_relaxing": "Mg₂, O₃ at 0.5 Å, Mg₂O at 1.1 Å, SiO₂ at 1.4 Å (the cut goes through a plane of Mg₄, and leaves it partly filled, with Mg₂)", "on_the_relaxed_bare_face": "each element's outermost atom lies at a depth of 0.0 Å for Mg, 0.1 Å for O and 0.9 Å for Si", "hse06_gap_eV": 6.78, "r2scan_rvv10_gap_without_spin_orbit_coupling_eV": 5.67, "spin_orbit_coupling_included": false, "bare_ionisation_energy_eV": 6.37, "bare_electron_affinity_eV": -0.41}, "film": {"formula": "YPd3", "space_group": "Pm-3m", "lattice_lengths_A": [4.083, 4.083, 4.083], "face": "(100)", "cells_in_the_ending": 1, "outer_planes_before_relaxing": "YPd, Pd₂ at 2.0 Å", "on_the_relaxed_bare_face": "each element's outermost atom lies at a depth of 0.0 Å for Y and 0.2 Å for Pd", "note": "The lattice lengths are the unstrained crystal's, and the bare levels the strained film's.", "bare_work_function_eV": 3.65}, "fit": "4 cells of YPd₃(100) on 1 of Mg₂SiO₄(101), with [011] along [010], in 66.4 Å² and 188 atoms; the film is strained by +2.9% and −3.3% in the plane and +0.2% along its normal", "values": {"electron_barrier_eV": 2.16, "hole_barrier_eV": 4.62, "work_of_separation_J_per_m2": 1.83, "shortest_distance_across_A": 2.3, "interface_dipole_eV": 1.91}, "standard_errors": {}, "definitions": {"electron_barrier_eV": "The substrate's conduction edge less the Fermi level.", "hole_barrier_eV": "The Fermi level less the substrate's valence edge.", "work_of_separation_J_per_m2": "The energy to part the interface into two relaxed slabs, with the film still strained.", "shortest_distance_across_A": "The shortest distance between an atom of the substrate and one of the film.", "interface_dipole_eV": "How far joining raises the film's levels against the substrate's, from where a common vacuum level puts them."}, "search": ["the learned potential PET-MAD, with D3's dispersion, relaxed 32 placings of 2 pairs of endings, and has a work of separation of 1.98 J/m² for this one", "Mg₂SiO₄ ends, before relaxing and in one cell of its face, in Mg₂, O₃ at 0.5 Å, Mg₂O at 1.1 Å, SiO₂ at 1.4 Å (the cut goes through a plane of Mg₄, and leaves it partly filled, with Mg₂)", "YPd₃ ends, before relaxing and in one cell of its face, in YPd, Pd₂ at 2.0 Å"], "other_endings": ["in the same DFT with YPd₃ ending in Pd₂, YPd at 2.0 Å, which ranks 0.56 J/m² behind: electron barrier 4.05 eV, hole barrier 2.73 eV, dipole +1.16 eV and work of separation 1.27 J/m², with a bare work function of 4.80 eV for YPd₃ and Pd–O nearest across (its joined cell's furthest atom, of Mg, moved 0.39 Å)"], "bonding": "shortest distance across 2.30 Å (Y–O, the film's atom first); contacts within 1.17 times their covalent radii and 0.7 Å of both atoms' shortest: Y–O 9.0 per nm² at 2.30–2.95 Å, Pd–Mg 6.0 per nm² at 2.44–3.05 Å", "structure": {"cell_A": [[5.941, 0.0, 0.0], [0.0, 11.171, 0.0], [0.0, 0.0, 46.08]], "symbols": "Mg Mg O O O O Mg Mg O O Si O O Si Si O O Si O O Mg Mg O O O O Mg Mg Mg Mg O O O O Mg Mg O O Si O O Si Si O O Si O O Mg Mg O O O O Mg Mg Mg Mg O O O O Mg Mg O O Si O O Si Si O O Si O O Mg Mg O O O O Mg Mg Mg Mg O O O O Mg Mg O O Si O O Si Si O O Si O O Mg Mg O O O O Mg Mg Mg Mg O O O O Mg Mg O O Si O O Si Si O O Si O O Mg Mg O O O O Mg Mg Pd Pd Y Pd Pd Pd Y Pd Pd Pd Y Pd Pd Pd Y Pd Pd Pd Y Pd Pd Pd Y Pd Pd Pd Y Pd Pd Pd Y Pd Pd Pd Y Pd Pd Pd Y Pd Pd Pd Y Pd Pd Pd Y Pd", "substrate_atoms": 140, "positions_from_the_learned_potential_A": [[3.25, 6.97, 6.6], [2.53, 1.66, 6.62], [0.02, 3.23, 6.75], [3.18, 3.46, 6.68], [4.55, 8.26, 6.8], [1.62, 7.9, 7.2], [1.47, 4.22, 7.59], [1.49, 9.77, 7.79], [1.43, 0.59, 7.71], [4.22, 1.32, 7.57], [4.57, 2.93, 7.49], [0.21, 5.77, 8.17], [2.75, 5.82, 8.09], [4.5, 8.8, 8.29], [1.42, 6.79, 8.41], [5.77, 9.73, 8.74], [3.22, 9.75, 8.68], [1.44, 1.35, 9.15], [1.53, 3.0, 9.12], [4.5, 3.53, 9.06], [4.48, 5.64, 9.3], [4.41, 0.2, 9.29], [4.45, 7.68, 9.52], [1.48, 7.47, 9.89], [0.12, 1.09, 10.07], [2.73, 1.02, 10.11], [2.99, 8.73, 10.54], [3.01, 3.1, 10.5], [5.94, 3.15, 10.51], [5.92, 8.72, 10.57], [5.76, 5.19, 11.03], [3.17, 5.18, 11.0], [4.45, 10.01, 11.16], [1.48, 9.77, 11.51], [1.49, 6.16, 11.66], [1.49, 0.61, 11.76], [1.49, 2.76, 11.93], [4.46, 3.19, 11.96], [4.46, 4.85, 11.96], [0.19, 7.77, 12.42], [2.78, 7.77, 12.42], [4.46, 10.73, 12.59], [1.49, 8.71, 12.77], [5.75, 0.5, 12.94], [3.16, 0.5, 12.94], [1.49, 3.42, 13.4], [1.49, 5.08, 13.4], [4.46, 5.51, 13.44], [4.46, 7.65, 13.6], [4.46, 2.1, 13.68], [4.46, 9.67, 13.87], [1.49, 9.42, 14.22], [0.19, 3.09, 14.35], [2.78, 3.09, 14.35], [2.97, 10.72, 14.83], [2.97, 5.14, 14.83], [0.0, 5.14, 14.83], [0.0, 10.72, 14.83], [5.75, 7.19, 15.31], [3.16, 7.19, 15.31], [4.46, 0.86, 15.43], [1.49, 0.61, 15.79], [1.49, 8.18, 15.98], [1.49, 2.62, 16.05], [1.49, 4.77, 16.22], [4.46, 5.2, 16.25], [4.46, 6.86, 16.26], [0.19, 9.78, 16.71], [2.78, 9.78, 16.71], [4.46, 1.57, 16.88], [1.49, 10.72, 17.06], [5.75, 2.51, 17.23], [3.16, 2.51, 17.23], [1.49, 5.43, 17.69], [1.49, 7.09, 17.69], [4.46, 7.52, 17.73], [4.46, 9.66, 17.9], [4.46, 4.11, 17.97], [4.46, 0.51, 18.16], [1.49, 0.26, 18.52], [0.19, 5.1, 18.64], [2.78, 5.1, 18.64], [2.97, 1.56, 19.12], [2.97, 7.15, 19.12], [0.0, 7.15, 19.12], [0.0, 1.56, 19.12], [5.75, 9.2, 19.6], [3.16, 9.2, 19.6], [4.46, 2.87, 19.72], [1.49, 2.62, 20.08], [1.49, 10.19, 20.27], [1.49, 4.63, 20.34], [1.49, 6.78, 20.51], [4.46, 7.21, 20.54], [4.46, 8.87, 20.55], [0.19, 0.62, 21.01], [2.78, 0.62, 21.01], [4.46, 3.58, 21.18], [1.49, 1.56, 21.35], [5.75, 4.52, 21.53], [3.16, 4.52, 21.53], [1.49, 7.44, 21.98], [1.49, 9.1, 21.99], [4.47, 9.52, 22.02], [4.46, 0.5, 22.17], [4.46, 6.12, 22.26], [4.45, 2.52, 22.45], [1.47, 2.27, 22.81], [0.2, 7.1, 22.94], [2.78, 7.09, 22.92], [2.96, 3.57, 23.42], [2.99, 9.15, 23.4], [0.02, 9.17, 23.43], [5.91, 3.56, 23.45], [5.74, 0.04, 23.86], [3.18, 0.04, 23.83], [4.42, 4.86, 24.07], [1.46, 4.57, 24.49], [1.51, 0.96, 24.48], [1.51, 6.64, 24.62], [1.55, 8.74, 24.81], [4.46, 9.25, 24.82], [4.44, 10.91, 24.82], [0.17, 2.52, 25.36], [2.8, 2.55, 25.27], [4.39, 5.6, 25.52], [1.5, 3.42, 25.69], [5.73, 6.55, 25.78], [3.15, 6.59, 25.81], [1.6, 9.43, 26.29], [1.57, 11.04, 26.13], [4.44, 0.4, 26.29], [4.35, 2.5, 26.54], [4.45, 8.15, 26.47], [4.53, 4.56, 26.79], [1.53, 3.94, 27.21], [0.23, 9.06, 27.13], [2.87, 9.13, 27.29], [0.1, 0.13, 27.33], [0.4, 5.53, 27.35], [2.16, 1.31, 39.48], [2.16, 4.11, 39.48], [0.68, 2.71, 37.53], [3.65, 2.71, 37.49], [2.16, 1.31, 35.46], [2.16, 4.1, 35.46], [0.7, 2.71, 33.42], [3.65, 2.72, 33.48], [2.28, 1.31, 31.37], [2.3, 4.08, 31.33], [0.9, 2.84, 29.26], [3.92, 2.45, 29.4], [2.16, 6.9, 39.48], [2.16, 9.69, 39.48], [0.68, 8.29, 37.53], [3.65, 8.3, 37.49], [2.16, 6.9, 35.46], [2.16, 9.69, 35.46], [0.66, 8.3, 33.4], [3.63, 8.31, 33.47], [2.24, 6.91, 31.44], [2.2, 9.69, 31.3], [0.63, 8.4, 29.3], [3.69, 8.04, 29.44], [5.13, 4.11, 39.48], [5.13, 6.9, 39.48], [3.65, 5.5, 37.53], [0.68, 5.5, 37.49], [5.13, 4.11, 35.46], [5.13, 6.9, 35.46], [3.65, 5.5, 33.48], [0.68, 5.5, 33.39], [5.1, 4.07, 31.37], [5.03, 6.91, 31.44], [3.6, 5.19, 28.94], [0.66, 5.61, 29.77], [5.13, 9.69, 39.48], [5.13, 1.31, 39.48], [3.65, 11.09, 37.53], [0.68, 11.09, 37.49], [5.13, 9.69, 35.46], [5.13, 1.31, 35.46], [3.64, 11.08, 33.48], [0.69, 11.07, 33.4], [4.99, 9.69, 31.33], [5.09, 1.32, 31.53], [3.31, 10.9, 28.85], [0.55, 0.06, 29.72]], "relaxed_positions_A": [[3.25, 6.97, 6.6], [2.53, 1.66, 6.62], [0.02, 3.23, 6.75], [3.18, 3.46, 6.68], [4.55, 8.26, 6.8], [1.62, 7.9, 7.2], [1.47, 4.22, 7.59], [1.49, 9.77, 7.79], [1.43, 0.59, 7.71], [4.22, 1.32, 7.57], [4.57, 2.93, 7.49], [0.21, 5.77, 8.17], [2.75, 5.82, 8.09], [4.5, 8.8, 8.29], [1.42, 6.79, 8.41], [5.77, 9.73, 8.74], [3.22, 9.75, 8.68], [1.44, 1.35, 9.15], [1.53, 3.0, 9.12], [4.5, 3.53, 9.06], [4.48, 5.64, 9.3], [4.41, 0.2, 9.29], [4.45, 7.68, 9.52], [1.48, 7.47, 9.89], [0.12, 1.09, 10.07], [2.73, 1.02, 10.11], [2.99, 8.73, 10.54], [3.01, 3.1, 10.5], [5.94, 3.15, 10.51], [5.92, 8.72, 10.57], [5.76, 5.19, 11.03], [3.17, 5.18, 11.0], [4.45, 10.01, 11.16], [1.48, 9.77, 11.51], [1.49, 6.16, 11.66], [1.49, 0.61, 11.76], [1.49, 2.76, 11.93], [4.46, 3.19, 11.96], [4.46, 4.85, 11.96], [0.19, 7.77, 12.42], [2.78, 7.77, 12.42], [4.46, 10.73, 12.59], [1.49, 8.71, 12.77], [5.75, 0.5, 12.94], [3.16, 0.5, 12.94], [1.49, 3.42, 13.4], [1.49, 5.08, 13.4], [4.46, 5.51, 13.44], [4.46, 7.65, 13.6], [4.46, 2.1, 13.68], [4.46, 9.67, 13.87], [1.49, 9.42, 14.22], [0.19, 3.09, 14.35], [2.78, 3.09, 14.35], [2.97, 10.72, 14.83], [2.97, 5.14, 14.83], [0.0, 5.14, 14.83], [0.0, 10.72, 14.83], [5.75, 7.19, 15.31], [3.16, 7.19, 15.31], [4.46, 0.86, 15.43], [1.49, 0.61, 15.79], [1.49, 8.18, 15.98], [1.49, 2.62, 16.05], [1.49, 4.77, 16.22], [4.46, 5.2, 16.25], [4.46, 6.86, 16.26], [0.19, 9.78, 16.71], [2.78, 9.78, 16.71], [4.46, 1.57, 16.88], [1.49, 10.72, 17.06], [5.75, 2.51, 17.23], [3.16, 2.51, 17.23], [1.49, 5.43, 17.69], [1.49, 7.09, 17.69], [4.46, 7.52, 17.73], [4.46, 9.66, 17.9], [4.46, 4.11, 17.97], [4.46, 0.51, 18.16], [1.49, 0.26, 18.52], [0.19, 5.1, 18.64], [2.78, 5.1, 18.64], [2.97, 1.56, 19.12], [2.97, 7.15, 19.12], [0.0, 7.15, 19.12], [0.0, 1.56, 19.12], [5.75, 9.2, 19.6], [3.16, 9.2, 19.6], [4.46, 2.87, 19.72], [1.49, 2.62, 20.08], [1.49, 10.19, 20.27], [1.49, 4.63, 20.34], [1.49, 6.78, 20.51], [4.46, 7.21, 20.54], [4.46, 8.87, 20.55], [0.19, 0.62, 21.01], [2.78, 0.62, 21.01], [4.46, 3.58, 21.18], [1.49, 1.56, 21.35], [5.75, 4.52, 21.53], [3.16, 4.52, 21.53], [1.49, 7.44, 21.98], [1.49, 9.1, 21.99], [4.47, 9.52, 22.02], [4.46, 0.5, 22.18], [4.46, 6.12, 22.27], [4.45, 2.52, 22.45], [1.48, 2.27, 22.81], [0.2, 7.1, 22.94], [2.79, 7.09, 22.92], [2.96, 3.57, 23.42], [2.99, 9.15, 23.4], [0.03, 9.17, 23.43], [5.91, 3.55, 23.46], [5.75, 0.05, 23.87], [3.18, 0.04, 23.84], [4.43, 4.86, 24.08], [1.46, 4.58, 24.49], [1.51, 0.97, 24.52], [1.52, 6.65, 24.62], [1.56, 8.76, 24.83], [4.47, 9.25, 24.81], [4.45, 10.91, 24.82], [0.18, 2.53, 25.37], [2.8, 2.56, 25.28], [4.4, 5.6, 25.53], [1.5, 3.44, 25.7], [5.74, 6.55, 25.78], [3.16, 6.6, 25.81], [1.62, 9.43, 26.31], [1.57, 11.05, 26.19], [4.46, 0.39, 26.3], [4.36, 2.5, 26.54], [4.47, 8.15, 26.44], [4.53, 4.57, 26.81], [1.52, 3.96, 27.22], [0.26, 9.03, 27.17], [2.92, 9.13, 27.28], [0.09, 0.11, 27.38], [0.4, 5.55, 27.39], [2.14, 1.32, 39.45], [2.14, 4.11, 39.45], [0.65, 2.71, 37.5], [3.62, 2.71, 37.47], [2.14, 1.31, 35.43], [2.14, 4.11, 35.43], [0.68, 2.71, 33.39], [3.62, 2.73, 33.45], [2.27, 1.32, 31.36], [2.29, 4.07, 31.32], [0.89, 2.82, 29.27], [3.89, 2.44, 29.37], [2.14, 6.9, 39.45], [2.14, 9.69, 39.45], [0.65, 8.3, 37.5], [3.62, 8.3, 37.47], [2.14, 6.9, 35.43], [2.14, 9.69, 35.43], [0.62, 8.3, 33.37], [3.6, 8.31, 33.44], [2.22, 6.92, 31.42], [2.18, 9.68, 31.31], [0.57, 8.38, 29.35], [3.58, 8.07, 29.35], [5.11, 4.11, 39.45], [5.11, 6.9, 39.45], [3.62, 5.5, 37.5], [0.65, 5.5, 37.47], [5.11, 4.11, 35.43], [5.11, 6.9, 35.43], [3.63, 5.5, 33.45], [0.65, 5.5, 33.35], [5.06, 4.07, 31.34], [4.96, 6.91, 31.36], [3.58, 5.19, 28.95], [0.65, 5.59, 29.82], [5.11, 9.69, 39.45], [5.11, 1.31, 39.45], [3.62, 11.09, 37.5], [0.65, 11.09, 37.47], [5.11, 9.69, 35.43], [5.11, 1.31, 35.43], [3.62, 11.08, 33.46], [0.67, 11.07, 33.37], [4.92, 9.69, 31.29], [5.05, 1.33, 31.51], [3.29, 10.9, 28.85], [0.55, 0.03, 29.78]], "largest_force_eV_per_A": 0.032}, "notes_on_the_results": {"warnings": ["Mg₂SiO₄'s bare levels, and so the dipole, are those of its partly filled plane, and may be far from a real surface's. So may the line-up, where the crystals hardly bond."]}, "run_times": ["structure search with the learned potential PET-MAD and D3 (188 atoms): 448 s on 16 vCPUs (Intel Xeon).", "r²SCAN+rVV10 potentials and edges of a bulk crystal in our DFT code (28 atoms): 7 s on 16 vCPUs (Intel Xeon).", "HSE06 band edges of a bulk crystal in our DFT code (28 atoms): 14 s on 16 vCPUs (Intel Xeon).", "r²SCAN+rVV10 relaxation of a slab in our DFT code, 5 runs (48 to 188 atoms): 66 to 1,641 s each on 16 vCPUs (Intel Xeon).", "r²SCAN+rVV10 single point of a slab in our DFT code, 5 runs (48 to 188 atoms): 73 to 1,086 s each on 16 vCPUs (Intel Xeon)."]}